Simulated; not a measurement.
{"material": "Amm2 BaTiO₃(100) on P6₃/mmc TlInS₂(0001)", "family": "junctions of semiconductors and insulators", "design": {"substrate": "TlInS2", "film": "BaTiO3 Amm2", "fit": 1}, "method": "One abrupt interface between two stoichiometric slabs in vacuum, at 0 K, with the film strained to the substrate. Indices are on the axes of each space group's standard setting. Each crystal was relaxed beforehand in r²SCAN+rVV10 in VASP. The learned potential PET-MAD ranked its faces and endings, and with D3 chose the arrangement, and but for magnetic metals and some other magnets set the film's thinning and inner displacements and each slab's far face, which DFT holds as they are. r²SCAN+rVV10 in our DFT code (PAW, 480 eV, dipole correction) relaxed up to 6 Å on each side of the interface, and the same atoms of each slab alone, for up to three pairs of endings. The values are those of the pair with the highest work of separation less the cost of its two cuts, which is the potential's less what the bare slabs gain in DFT. Band edges are those of the unstrained bulk crystals in HSE06, plus any spin–orbit shift from r²SCAN in VASP, lined up by the atoms' potentials in each slab's middle, and followed to the interface along any field there.", "check_against_measurements": {"summary": "The valence offsets were compared with published measurements on 103 pairs, whatever face was measured, and the conduction offsets on 40, many of them derived from measured gaps. They were 0.91 and 0.93 eV off (root mean square). Half of the valence offsets were within 0.38 eV, but 19 missed by over 1 eV, and the worst by 3.9 eV. Sorted afterwards, those with a face that is said to be made neutral by a partly filled plane, or with a warning of a field, did no better than predicting no change, and those with a gap of over 6 eV were about 1.2 eV off. The work and the dipole are unchecked. About a fifth of the library was added after this comparison: most of its magnets, ordered alloys and semimetals, every crystal of over 24 atoms, and those with Pr, Nd or a noble gas.", "properties": {"valence offset": {"bar": "missed, with a mean error in a change of 0.92 eV, against a bar of 0.35 and 1.76 for predicting no change", "least_change_taken_as_resolved": "0.95 eV"}, "conduction offset": {"bar": "missed, with a mean error in a change of 0.70 eV, against a bar of 0.35 and 1.42 for predicting no change", "least_change_taken_as_resolved": "0.95 eV"}}}, "warnings": ["Spin–orbit coupling may close or invert TlInS₂'s gap, which these edges don't allow for, so they may be out by a few tenths of an eV.", "Nothing tests how far the two crystals would react in time, or whether this interface could be grown. Other faces, endings or oxygen contents can give very different values."], "caution": "Some of these results are doubtful; see the notes after them.", "substrate": {"formula": "TlInS2", "space_group": "P6_3/mmc", "lattice_lengths_A": [3.842, 3.842, 14.867], "face": "(0001)", "cells_in_the_ending": 2, "outer_planes_before_relaxing": "Tl, S₂ at 2.3 Å", "on_the_relaxed_bare_face": "each element's outermost atom lies at a depth of 0.0 Å for Tl, 1.9 Å for S and 3.3 Å for In", "hse06_gap_eV": 0.78, "r2scan_rvv10_gap_without_spin_orbit_coupling_eV": 0.55, "spin_orbit_coupling_included": true, "bare_ionisation_energy_eV": 4.33, "bare_electron_affinity_eV": 3.54}, "film": {"formula": "BaTiO3", "space_group": "Amm2", "lattice_lengths_A": [3.972, 5.668, 5.683], "face": "(100)", "cells_in_the_ending": 1, "outer_planes_before_relaxing": "TiO₂, BaO at 2.0 Å", "on_the_relaxed_bare_face": "each element's outermost atom lies at a depth of 0.0 Å for O, 0.2 Å for Ti and 2.0 Å for Ba", "note": "The lattice lengths are the unstrained crystal's, and the bare levels the strained film's.", "hse06_gap_eV": 3.52, "r2scan_rvv10_gap_without_spin_orbit_coupling_eV": 2.44, "spin_orbit_coupling_included": true, "bare_ionisation_energy_eV": 7.56, "bare_electron_affinity_eV": 4.05}, "fit": "5 cells of BaTiO₃(100) on 6 of TlInS₂(0001), with [011] along [2-1-10], in 76.7 Å² and 197 atoms; the film is strained by −0.5% and −4.3% in the plane and +2.2% along its normal", "values": {"valence_offset_eV": -3.09, "conduction_offset_eV": -0.35, "work_of_separation_J_per_m2": 0.29, "shortest_distance_across_A": 2.95, "interface_dipole_eV": 0.15, "alignment": "staggered (type II), with the lower conduction edge in BaTiO₃ and the higher valence edge in TlInS₂"}, "standard_errors": {"valence_offset_eV": 0.2, "conduction_offset_eV": 0.2, "interface_dipole_eV": 0.2}, "definitions": {"valence_offset_eV": "The film's valence edge less the substrate's.", "conduction_offset_eV": "The film's conduction edge less the substrate's.", "work_of_separation_J_per_m2": "The energy to part the interface into two relaxed slabs, with the film still strained.", "shortest_distance_across_A": "The shortest distance between an atom of the substrate and one of the film.", "interface_dipole_eV": "How far joining raises the film's levels against the substrate's, from where a common vacuum level puts them.", "standard_errors": "Rough allowances for tied endings, a field in a slab, charge in r²SCAN's bands or a semimetal's gap on the k-mesh. They aren't statistical, and leave out the method's own error."}, "search": ["the learned potential PET-MAD, with D3's dispersion, relaxed 32 placings of 2 pairs of endings, and has a work of separation of 0.34 J/m² for this one", "TlInS₂(0001) is made neutral by a partly filled outer plane, and ends, before relaxing and in 2 cells of its face, in Tl, S₂ at 2.3 Å", "BaTiO₃ ends, before relaxing and in one cell of its face, in TiO₂, BaO at 2.0 Å"], "other_endings": ["in the same DFT with BaTiO₃ ending in BaO, TiO₂ at 2.0 Å, which ranks 0.08 J/m² behind: valence offset +0.14 eV, conduction offset +2.87 eV, dipole −0.41 eV and work of separation 0.21 J/m², with a bare ionisation energy of 3.78 eV for BaTiO₃ and Ba–Tl nearest across (its joined cell's furthest atom, of Tl, moved 0.44 Å; less sure, for a field in a slab and states deep in a bare slab's gap)"], "bonding": "shortest distance across 2.95 Å (Ti–Tl, the film's atom first); contacts within 1.17 times their covalent radii and 0.7 Å of both atoms' shortest: Ti–Tl 2.6 per nm² at 2.95–3.18 Å", "structure": {"cell_A": [[-1.921, 3.327, 0.0], [-17.29, -9.982, 0.0], [0.0, 0.0, 56.0]], "symbols": "Tl S S In In S S Tl Tl S S In In S S Tl Tl S S In In S S Tl Tl S S In In S S Tl Tl S S In In S S Tl Tl S S In In S S Tl Tl S S In In S S Tl Tl S S In In S S Tl Tl S S In In S S Tl Ba O Ti O O Ba O Ti O O Ba O Ti O O Ba O Ti O O Ba O Ti O O Ba O Ti O O Ba O Ti O O Ba O Ti O O Ba O Ti O O Ba O Ti O O Ba O Ti O O Ba O Ti O O Ba O Ti O O Ba O Ti O O Ba O Ti O O Ba O Ti O O Ba O Ti O O Ba O Ti O O Ba O Ti O O Ba O Ti O O Ba O Ti O O Ba O Ti O O Ba O Ti O O Ba O Ti O O Ba O Ti O O", "substrate_atoms": 72, "positions_from_the_learned_potential_A": [[-3.81, -2.2, 6.73], [-1.94, -1.12, 8.71], [-5.75, -1.1, 8.67], [-0.02, -0.01, 10.13], [-3.82, 0.01, 10.13], [-1.91, 1.12, 11.57], [-3.86, -2.23, 11.57], [-3.84, 2.22, 13.85], [-5.76, -1.11, 13.85], [-1.92, 1.11, 16.12], [-3.84, -2.22, 16.12], [0.0, 0.0, 17.56], [-3.84, 0.0, 17.56], [-3.84, 2.22, 19.01], [-5.76, -1.11, 19.01], [-1.92, 1.11, 21.28], [-3.84, -2.22, 21.28], [-1.96, -1.12, 23.43], [-5.8, -1.12, 23.44], [-0.05, -0.02, 24.89], [-3.88, -0.01, 24.96], [-1.93, 1.11, 26.27], [-3.85, -2.21, 26.32], [-5.56, -3.17, 28.59], [-9.57, -5.52, 6.73], [-7.7, -4.44, 8.71], [-11.51, -4.43, 8.67], [-5.78, -3.34, 10.13], [-9.59, -3.32, 10.13], [-7.67, -2.21, 11.57], [-9.63, -5.56, 11.57], [-9.61, -1.11, 13.85], [-11.53, -4.44, 13.85], [-7.68, -2.22, 16.12], [-9.61, -5.55, 16.12], [-5.76, -3.33, 17.56], [-9.61, -3.33, 17.56], [-9.61, -1.11, 19.01], [-11.53, -4.44, 19.01], [-7.68, -2.22, 21.28], [-9.61, -5.55, 21.28], [-7.71, -4.43, 23.55], [-11.49, -4.4, 23.55], [-5.75, -3.31, 24.94], [-9.56, -3.28, 25.0], [-7.68, -2.2, 26.42], [-9.64, -5.54, 26.46], [-11.6, -4.46, 28.27], [-15.34, -8.85, 6.73], [-13.46, -7.77, 8.71], [-17.27, -7.75, 8.67], [-11.55, -6.66, 10.13], [-15.35, -6.64, 10.13], [-13.43, -5.53, 11.57], [-15.39, -8.88, 11.57], [-15.37, -4.44, 13.85], [-17.29, -7.76, 13.85], [-13.45, -5.55, 16.12], [-15.37, -8.87, 16.12], [-11.53, -6.65, 17.56], [-15.37, -6.65, 17.56], [-15.37, -4.44, 19.01], [-17.29, -7.76, 19.01], [-13.45, -5.55, 21.28], [-15.37, -8.87, 21.28], [-13.46, -7.76, 23.52], [-17.26, -7.74, 23.47], [-11.55, -6.65, 24.97], [-15.37, -6.65, 24.96], [-13.44, -5.53, 26.38], [-15.41, -8.89, 26.37], [-17.42, -7.85, 28.28], [-2.04, -1.11, 49.25], [-1.25, 1.56, 49.27], [-1.29, 1.53, 47.35], [-2.96, 0.57, 47.34], [-0.28, -0.1, 47.32], [-2.04, -1.12, 45.26], [-1.25, 1.56, 45.27], [-1.3, 1.53, 43.27], [-2.94, 0.57, 43.27], [-0.28, -0.1, 43.27], [-2.04, -1.12, 41.24], [-1.25, 1.56, 41.24], [-1.3, 1.53, 39.21], [-2.94, 0.57, 39.21], [-0.28, -0.1, 39.21], [-2.04, -1.12, 37.18], [-1.25, 1.56, 37.18], [-1.32, 1.52, 35.21], [-2.93, 0.59, 35.16], [-0.25, -0.08, 35.16], [-2.03, -1.11, 33.1], [-1.24, 1.56, 33.13], [-1.34, 1.52, 31.23], [-2.88, 0.6, 31.13], [-0.2, -0.07, 31.04], [-15.87, -9.1, 49.25], [-15.08, -6.43, 49.27], [-15.12, -6.45, 47.35], [-16.79, -7.42, 47.34], [-14.11, -8.08, 47.32], [-15.87, -9.1, 45.26], [-15.08, -6.42, 45.27], [-15.14, -6.46, 43.27], [-16.78, -7.42, 43.27], [-14.12, -8.08, 43.27], [-15.87, -9.1, 41.24], [-15.08, -6.42, 41.24], [-15.14, -6.46, 39.21], [-16.78, -7.42, 39.21], [-14.12, -8.08, 39.21], [-15.87, -9.1, 37.18], [-15.08, -6.42, 37.18], [-15.16, -6.47, 35.21], [-16.76, -7.4, 35.17], [-14.08, -8.07, 35.17], [-15.87, -9.1, 33.09], [-15.06, -6.41, 33.16], [-15.15, -6.44, 31.27], [-16.69, -7.37, 31.17], [-14.03, -8.06, 31.08], [-12.41, -7.1, 49.25], [-11.62, -4.43, 49.27], [-11.67, -4.46, 47.35], [-13.34, -5.42, 47.34], [-10.65, -6.09, 47.32], [-12.41, -7.11, 45.26], [-11.62, -4.43, 45.27], [-11.68, -4.46, 43.27], [-13.32, -5.42, 43.27], [-10.66, -6.09, 43.27], [-12.41, -7.11, 41.24], [-11.62, -4.43, 41.24], [-11.68, -4.46, 39.21], [-13.32, -5.42, 39.21], [-10.66, -6.09, 39.21], [-12.41, -7.11, 37.18], [-11.62, -4.43, 37.18], [-11.71, -4.47, 35.2], [-13.3, -5.4, 35.17], [-10.61, -6.07, 35.17], [-12.41, -7.1, 33.11], [-11.6, -4.42, 33.17], [-11.73, -4.47, 31.23], [-13.26, -5.39, 31.15], [-10.58, -6.07, 31.11], [-8.95, -5.11, 49.25], [-8.17, -2.43, 49.27], [-8.21, -2.46, 47.35], [-9.88, -3.42, 47.34], [-7.19, -4.09, 47.32], [-8.95, -5.11, 45.26], [-8.17, -2.43, 45.27], [-8.22, -2.47, 43.27], [-9.86, -3.43, 43.27], [-7.2, -4.09, 43.27], [-8.95, -5.11, 41.24], [-8.17, -2.43, 41.24], [-8.22, -2.47, 39.21], [-9.86, -3.43, 39.21], [-7.2, -4.09, 39.21], [-8.95, -5.11, 37.18], [-8.17, -2.43, 37.18], [-8.24, -2.47, 35.21], [-9.82, -3.39, 35.16], [-7.15, -4.07, 35.15], [-8.97, -5.12, 33.1], [-8.14, -2.42, 33.11], [-8.27, -2.49, 31.24], [-9.79, -3.39, 31.13], [-7.11, -4.06, 31.02], [-5.49, -3.11, 49.25], [-4.71, -0.44, 49.27], [-4.75, -0.46, 47.35], [-6.42, -1.43, 47.34], [-3.73, -2.09, 47.32], [-5.5, -3.11, 45.26], [-4.71, -0.44, 45.27], [-4.76, -0.47, 43.27], [-6.4, -1.43, 43.27], [-3.74, -2.09, 43.27], [-5.5, -3.11, 41.24], [-4.71, -0.43, 41.24], [-4.76, -0.47, 39.21], [-6.4, -1.43, 39.21], [-3.74, -2.09, 39.21], [-5.5, -3.11, 37.18], [-4.71, -0.43, 37.18], [-4.78, -0.47, 35.21], [-6.37, -1.4, 35.16], [-3.7, -2.08, 35.15], [-5.49, -3.11, 33.07], [-4.69, -0.43, 33.11], [-4.76, -0.45, 31.24], [-6.31, -1.38, 31.05], [-3.65, -2.06, 31.02]], "relaxed_positions_A": [[-3.81, -2.2, 6.73], [-1.94, -1.12, 8.71], [-5.75, -1.1, 8.67], [-0.02, -0.01, 10.13], [-3.82, 0.01, 10.13], [-1.91, 1.12, 11.57], [-3.86, -2.23, 11.57], [-3.84, 2.22, 13.85], [-5.76, -1.11, 13.85], [-1.92, 1.11, 16.12], [-3.84, -2.22, 16.12], [0.0, 0.0, 17.56], [-3.84, 0.0, 17.56], [-3.84, 2.22, 19.01], [-5.76, -1.11, 19.01], [-1.92, 1.11, 21.28], [-3.84, -2.22, 21.28], [-1.95, -1.12, 23.47], [-5.8, -1.12, 23.47], [-0.05, -0.03, 24.94], [-3.89, -0.02, 24.97], [-1.95, 1.1, 26.33], [-3.84, -2.21, 26.36], [-5.61, -3.2, 28.58], [-9.57, -5.52, 6.73], [-7.7, -4.44, 8.71], [-11.51, -4.43, 8.67], [-5.78, -3.34, 10.13], [-9.59, -3.32, 10.13], [-7.67, -2.21, 11.57], [-9.63, -5.56, 11.57], [-9.61, -1.11, 13.85], [-11.53, -4.44, 13.85], [-7.68, -2.22, 16.12], [-9.61, -5.55, 16.12], [-5.76, -3.33, 17.56], [-9.61, -3.33, 17.56], [-9.61, -1.11, 19.01], [-11.53, -4.44, 19.01], [-7.68, -2.22, 21.28], [-9.61, -5.55, 21.28], [-7.7, -4.44, 23.57], [-11.49, -4.41, 23.58], [-5.74, -3.31, 24.97], [-9.56, -3.29, 25.0], [-7.69, -2.21, 26.45], [-9.63, -5.55, 26.5], [-11.57, -4.46, 28.26], [-15.34, -8.85, 6.73], [-13.46, -7.77, 8.71], [-17.27, -7.75, 8.67], [-11.55, -6.66, 10.13], [-15.35, -6.64, 10.13], [-13.43, -5.53, 11.57], [-15.39, -8.88, 11.57], [-15.37, -4.44, 13.85], [-17.29, -7.76, 13.85], [-13.45, -5.55, 16.12], [-15.37, -8.87, 16.12], [-11.53, -6.65, 17.56], [-15.37, -6.65, 17.56], [-15.37, -4.44, 19.01], [-17.29, -7.76, 19.01], [-13.45, -5.55, 21.28], [-15.37, -8.87, 21.28], [-13.47, -7.77, 23.58], [-17.26, -7.74, 23.54], [-11.55, -6.66, 25.0], [-15.37, -6.66, 25.01], [-13.43, -5.53, 26.43], [-15.41, -8.89, 26.48], [-17.46, -7.87, 28.29], [-2.02, -1.11, 49.23], [-1.23, 1.57, 49.25], [-1.27, 1.54, 47.33], [-2.95, 0.57, 47.32], [-0.26, -0.09, 47.3], [-2.02, -1.11, 45.25], [-1.23, 1.57, 45.25], [-1.29, 1.53, 43.25], [-2.93, 0.57, 43.25], [-0.27, -0.09, 43.25], [-2.02, -1.11, 41.22], [-1.23, 1.57, 41.22], [-1.29, 1.53, 39.19], [-2.93, 0.57, 39.19], [-0.27, -0.09, 39.19], [-2.02, -1.11, 37.16], [-1.23, 1.57, 37.16], [-1.3, 1.52, 35.16], [-2.92, 0.59, 35.15], [-0.24, -0.08, 35.15], [-2.01, -1.1, 33.06], [-1.23, 1.57, 33.11], [-1.33, 1.52, 31.19], [-2.87, 0.61, 31.12], [-0.2, -0.06, 31.06], [-15.85, -9.09, 49.23], [-15.06, -6.42, 49.25], [-15.11, -6.45, 47.33], [-16.78, -7.41, 47.32], [-14.09, -8.08, 47.3], [-15.85, -9.1, 45.25], [-15.06, -6.42, 45.25], [-15.12, -6.45, 43.25], [-16.76, -7.41, 43.25], [-14.1, -8.08, 43.25], [-15.85, -9.1, 41.22], [-15.06, -6.42, 41.22], [-15.12, -6.45, 39.19], [-16.76, -7.41, 39.19], [-14.1, -8.08, 39.19], [-15.85, -9.1, 37.16], [-15.06, -6.42, 37.16], [-15.14, -6.46, 35.17], [-16.75, -7.39, 35.15], [-14.08, -8.07, 35.15], [-15.86, -9.1, 33.05], [-15.04, -6.41, 33.14], [-15.13, -6.45, 31.24], [-16.68, -7.36, 31.16], [-14.02, -8.04, 31.07], [-12.39, -7.1, 49.23], [-11.61, -4.42, 49.25], [-11.65, -4.45, 47.33], [-13.32, -5.41, 47.32], [-10.63, -6.08, 47.3], [-12.39, -7.1, 45.25], [-11.61, -4.42, 45.25], [-11.66, -4.46, 43.25], [-13.3, -5.42, 43.25], [-10.64, -6.08, 43.25], [-12.4, -7.1, 41.22], [-11.61, -4.42, 41.22], [-11.66, -4.46, 39.19], [-13.3, -5.42, 39.19], [-10.64, -6.08, 39.19], [-12.4, -7.1, 37.16], [-11.61, -4.42, 37.16], [-11.69, -4.47, 35.16], [-13.29, -5.4, 35.16], [-10.6, -6.06, 35.16], [-12.4, -7.1, 33.08], [-11.59, -4.42, 33.16], [-11.71, -4.47, 31.21], [-13.25, -5.38, 31.15], [-10.58, -6.06, 31.14], [-8.94, -5.1, 49.23], [-8.15, -2.43, 49.25], [-8.19, -2.45, 47.33], [-9.86, -3.42, 47.32], [-7.18, -4.08, 47.3], [-8.94, -5.1, 45.25], [-8.15, -2.43, 45.25], [-8.2, -2.46, 43.25], [-9.84, -3.42, 43.25], [-7.18, -4.08, 43.25], [-8.94, -5.1, 41.22], [-8.15, -2.42, 41.22], [-8.2, -2.46, 39.19], [-9.84, -3.42, 39.19], [-7.18, -4.08, 39.19], [-8.94, -5.1, 37.16], [-8.15, -2.42, 37.16], [-8.22, -2.47, 35.18], [-9.81, -3.39, 35.15], [-7.14, -4.06, 35.14], [-8.95, -5.11, 33.07], [-8.12, -2.41, 33.1], [-8.25, -2.49, 31.22], [-9.79, -3.38, 31.14], [-7.11, -4.05, 31.02], [-5.48, -3.11, 49.23], [-4.69, -0.43, 49.25], [-4.73, -0.46, 47.33], [-6.4, -1.42, 47.32], [-3.72, -2.09, 47.3], [-5.48, -3.11, 45.25], [-4.69, -0.43, 45.25], [-4.74, -0.46, 43.25], [-6.38, -1.42, 43.25], [-3.72, -2.09, 43.25], [-5.48, -3.11, 41.22], [-4.69, -0.43, 41.22], [-4.74, -0.46, 39.19], [-6.38, -1.42, 39.19], [-3.72, -2.09, 39.19], [-5.48, -3.11, 37.16], [-4.69, -0.43, 37.16], [-4.76, -0.47, 35.18], [-6.36, -1.4, 35.14], [-3.69, -2.07, 35.13], [-5.47, -3.1, 33.03], [-4.68, -0.43, 33.09], [-4.74, -0.45, 31.21], [-6.3, -1.37, 31.03], [-3.65, -2.05, 31.03]], "largest_force_eV_per_A": 0.047}, "notes_on_the_results": {"warnings": ["TlInS₂'s bare levels, and so the dipole, are those of its partly filled plane, and may be far from a real surface's. So may the line-up, where the crystals hardly bond.", "Alone, the slab of BaTiO₃ carries a field, by which its bare levels were moved 0.13 eV.", "Alone, the slab of BaTiO₃ has states deep in its gap, as a face that isn't fully reconstructed does. Its bare levels, the dipole and the work may therefore be far from a real surface's, and so may the line-up where the crystals hardly bond.", "In r²SCAN's narrower gaps the two crystals' bands overlap, so charge that passes between them may make the offsets too small.", "The joined cell has rearranged, moving an atom of Tl in TlInS₂ by 2.1 Å, and another search could end elsewhere."]}, "run_times": ["structure search with the learned potential PET-MAD and D3 (197 atoms): 481 s on 16 vCPUs (Intel Xeon).", "r²SCAN+rVV10 potentials and edges of a bulk crystal in our DFT code, 2 runs (5 to 8 atoms): 5 to 17 s each on 16 vCPUs (AMD EPYC, Intel Xeon).", "HSE06 band edges of a bulk crystal in our DFT code, 2 runs (5 to 8 atoms): 12 to 19 s each on 16 vCPUs (AMD EPYC, Intel Xeon).", "r²SCAN+rVV10 relaxation of a slab in our DFT code, 5 runs (72 to 197 atoms): 80 to 2,306 s each on 16 vCPUs (AMD EPYC, Intel Xeon).", "r²SCAN+rVV10 single point of a slab in our DFT code, 4 runs (72 to 197 atoms): 72 to 609 s each on 16 vCPUs (Intel Xeon).", "r²SCAN+rVV10 single point of a slab in our DFT code (197 atoms): 457 s on 60 vCPUs (Intel Xeon)."]}